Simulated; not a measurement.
{"formula": "La3YPt4", "space_group": "P-1", "property": "orbital make-up of the electronic states", "method": {"name": "r²SCAN, with Löwdin's projections of the states", "program": "our DFT code", "known_error": "In our tests on 61 crystals, our DFT code and VASP agreed within 0.05 eV on a centre and 1 point on a share nine times in ten, but another choice of orbitals often changes a share by 10 to 60% of itself, and typically moves a centre by 0.1 eV, or by 0.3 for an early metal's d and 0.7 for a metal's p."}, "notes": ["Our DFT code projects the states on free atoms' orbitals, made orthogonal by Löwdin's method, and our own script averages over energy, so counts and shares are approximate.", "A shell's centre is the mean energy of the middle 80% of its filled states, over all its element's atoms, and its marks are the means around their 10% and 90% points. Its count includes its share of the bonds, so a formally empty shell has one too.", "Energies are from the Fermi level, and states are counted down to −12 eV, or −17 for La 5d and Y 4d. A shell may have gaps between its marks, so its centre is a mean and needn't be a level. Weight in a distant band can pull a mark far out, and the centre too.", "Densities of states are of both spins, and are converged to about 5%, except beside narrow peaks and in dips. Those at the Fermi level are averaged over about 0.1 eV, so beside a steep edge they take in its tail.", "The rest of the states lies in shells that aren't named, such as most elements' outer s, or in no orbital, as between the atoms. Most metals' empty p shells aren't projected on, so their neighbours' counts and shares take in part of that weight.", "The d shells of La and Y are wide enough to take in part of the neighbours' states, so their weight in the filled states and at the Fermi level can be too high.", "The f shell of La is empty in the free atom, so its count is mixed in from other states, and its weight in the filled states and at the Fermi level depends much on the projection.", "These states are calculated without spin–orbit coupling, which would split Pt 5d."], "structure": {"cell": {"a": 7.385, "b": 7.386, "c": 7.877, "alpha": 74.52, "beta": 74.54, "gamma": 75.44}, "sites": [["La", "2i", 0.2366, 0.4904, 0.3158], ["La", "2i", 0.2588, 0.013, 0.6839], ["La", "2i", 0.2621, 0.0123, 0.1796], ["Y", "2i", 0.2387, 0.4897, 0.8203], ["Pt", "2i", 0.031, 0.7768, 0.0408], ["Pt", "2i", 0.0395, 0.7818, 0.5527], ["Pt", "2i", 0.4635, 0.711, 0.958], ["Pt", "2i", 0.4677, 0.7109, 0.4535]], "relaxed_in": "r²SCAN", "starting_structure": "a guess, made by putting other elements into another crystal's structure, and relaxing or resizing it with learned potentials"}, "values": {"filled_shells": {"La 5d": {"electrons_per_atom": 2.1, "centre_eV": -2.77, "lower_mark_eV": -4.9, "upper_mark_eV": -0.3}, "La 4f": {"electrons_per_atom": 0.2, "centre_eV": -2.54, "lower_mark_eV": -4.2, "upper_mark_eV": -0.3}, "Y 4d": {"electrons_per_atom": 1.8, "centre_eV": -2.68, "lower_mark_eV": -4.8, "upper_mark_eV": -0.3}, "Pt 5d": {"electrons_per_atom": 9.0, "centre_eV": -3.4, "lower_mark_eV": -4.4, "upper_mark_eV": -2.4}}, "states_at_the_fermi_level_per_eV_per_atom": 0.68, "mean_states_per_eV_per_atom_in_ranges_from_the_fermi_level": {"−1.5 to 0 eV": 0.33, "−0.3 to 0 eV": 0.62, "0 to 0.3 eV": 0.74, "0 to 1.5 eV": 0.79}, "shares_at_the_fermi_level_percent": {"La 5d": 47, "Y 4d": 15, "Pt 5d": 8, "La 4f": 5, "the rest": 25}, "states_at_the_fermi_level_per_eV_per_atom_of_its_element": {"La 5d": 0.85, "La 4f": 0.085, "Y 4d": 0.79, "Pt 5d": 0.11}}, "ground_state": {"method": "r²SCAN", "program": "our DFT code", "energy_above_hull_meV_per_atom": 11, "magnetic_order": "none"}, "notes_on_the_results": {"notes": ["Within 1.5 eV of the Fermi level the density of states, per eV and atom and averaged over about 0.1 eV, is highest (1.09) at the upper end of that range. Within 1.5 eV of the Fermi level it is lowest (0.053) at the lower end of that range."]}, "run_times": {"this_property": ["Our DFT code, r²SCAN single point with density of states (16 atoms, 5×5×5 k-mesh, 900-point k-mesh for the density of states): 2.1 min on 16 vCPUs (AMD EPYC)."]}}